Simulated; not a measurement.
{"formula": "Ca5MnN5", "space_group": "Pbcm", "property": "magnetic ground state among collinear orders", "method": {"name": "r²SCAN", "program": "dft", "known_error": "On insulators without a U in our tests, it told rightly whether a magnet has a net moment or is an antiferromagnet in 124 of 135, missed measured ordered moments by 0.4 μB on average, and gave an order to 9 of 22 that really have none. Its competing phases and elements may have used any of our builds. Put on one zero, their energies agreed within 0.13 meV per atom in nine of ten, but about one magnetic run in fifty ended in another state."}, "notes": ["The moments are spins alone, and a site's is that within a sphere whose radius is about 0.4 of its atom's shortest bond."], "caution": "Some of these results are doubtful; see the notes after them.", "values": {"magnetic_order": "antiferromagnetic", "kind_of_order_is_decided_in_this_method": true, "net_moment_μB_per_formula_unit": 0.0, "site_moments_μB": {"Mn": [1.51, -1.51]}, "list_of_orders": [{"order": "the ground state's order (spins opposed in all of the Mn–Mn pairs at 5.19 Å, all at 5.76 Å, none at 6.15 Å and none at 6.74 Å)", "energy_meV_per_magnetic_atom": -4.2}, {"order": "spins opposed in none of the Mn–Mn pairs at 5.19 Å, all at 5.76 Å, none at 6.15 Å and none at 6.74 Å", "energy_meV_per_magnetic_atom": -2.2}, {"order": "spins opposed in half of the Mn–Mn pairs at 5.19 Å, half at 5.76 Å, half at 6.15 Å and all at 6.74 Å", "energy_meV_per_magnetic_atom": -1.0}, {"order": "spins opposed in all of the Mn–Mn pairs at 5.19 Å, all at 5.76 Å, all at 6.15 Å and none at 6.74 Å", "energy_meV_per_magnetic_atom": -0.1}, {"order": "parallel spins", "energy_meV_per_magnetic_atom": 0}]}, "structure": {"cell": {"a": 5.971, "b": 16.453, "c": 6.74}, "sites": [["Ca", "4c", 0.0479, 0.25, 0], ["Ca", "4d", 0.1909, 0.0812, 0.25], ["Ca", "4d", 0.4862, 0.7366, 0.25], ["Ca", "8e", 0.2887, 0.5736, 0.0098], ["Mn", "4d", 0.2936, 0.4065, 0.25], ["N", "4d", 0.0212, 0.4477, 0.25], ["N", "4d", 0.1319, 0.6742, 0.25], ["N", "4d", 0.4879, 0.4892, 0.25], ["N", "8e", 0.3644, 0.1544, 0.5333]], "relaxed_in": "r²SCAN", "starting_structure": "a guess, made by putting other elements into another crystal's structure, and relaxing or resizing it with learned potentials"}, "ground_state": {"method": "r²SCAN", "program": "dft", "energy_above_hull_meV_per_atom": 0}, "notes_on_the_results": {"notes": ["By their coarse meshes of k-points, the list's energies can be several meV off.", "Spins are opposed in all of the Mn–Mn pairs at 5.19 Å and in all at 5.76 Å. The spins form alternating (100) layers, 2.5 to 3.5 Å apart.", "This is the lowest state found from 12 collinear starts. The list's distances and energies, per Mn, are from rougher runs with fewer k-points, on the structure relaxed from parallel spins. With the full k-points, and relaxed only where that promised a gain, this state lies 4.2 meV per Mn below parallel spins. Relaxing this order promised next to no gain, so its structure is the one to which the parallel start relaxed. The list leaves out further states, from 0.0 up.", "Without a U, the gap in r²SCAN of a compound with moments on an open d shell can be several times too narrow."]}}